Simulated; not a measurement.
{"property": "how strain changes a point defect's energies", "host": "α-quartz", "formula": "SiO2", "defect": "Al on a site of Si paired with S on a site of O", "symbol": "Al_Si–S_O", "method": "Plane-wave PAW DFT, in a supercell of 144 sites with one k-point away from Γ, Gaussian smearing of 0.01 eV and no symmetry, at 0 K and without vibrations, dispersion or spin–orbit coupling. Each charge starts from its own lowest site, structure and spin, which a search of many sites, rebonded shapes and random moves had found in r²SCAN and HSE06, without strain and with an older build. HSE06 relaxed the atoms to 0.005 eV/Å without strain, and to 0.01 at each strain of the series. DD-r²SCAN and r²SCAN each moved the atoms again, without strain. Each method has its own lattice and elastic constants, and its cutoff's middle is 510 eV in HSE06, 570 eV in DD-r²SCAN and 570 eV in r²SCAN. DD-r²SCAN is a dielectric-dependent global hybrid on r²SCAN, whose 41.7% of exact exchange is the inverse of r²SCAN's optical permittivity. G₀W₀ gives only the slope of the host's gap, on r²SCAN's orbitals and lattice and among 4×4×2 k-points, and warned that its gap or screening isn't converged. Each relaxed cell was searched for lower electronic states, with an open shell's net spin held. A strained one starts from the unstrained structure and magnetic order, so another form may come lower under strain. Dipoles come from the stress less the perfect supercell's, averaged over the defect's own symmetry. Charged formation energies have Kumagai and Oba's correction, with r²SCAN's static permittivity and its slope in the strain. Their dipoles take the band edge's own slope, in place of the program's estimated offset.", "known_error": "Against measurements, and as a share of their mean size, HSE06 missed the volumes of 12 dopants in Si, Ge, GaAs and diamond by 20% on average, the pressure shifts of 16 levels in Si, Ge, GaAs and InP by 19%, and the traceless dipoles of 6 defects in Si and diamond by 26%, with every clear sign right. Most of those levels' shifts are largely the band's own. No other host was checked, and so no oxide or nitride.", "definitions": "Strain and stress are positive in tension. The conventional cell's a lies along x and its b in the plane of x and y, and tensors are listed as xx, yy, zz, yz, xz and xy. The elastic dipole is minus the formation energy's slope in the strain, with the atoms' chemical potentials fixed. The relaxation volume is that energy's slope in the pressure, where 1 Å³ is 6.24 meV/GPa. It's the crystal's change of volume at a fixed number of sites. An atom's listed neighbours are only its nearest, and may leave out bonds that are over about a tenth longer. A charged defect's values depend on where its electrons go, and have the Fermi level tied to the valence band's top unless they name the conduction band. Where a strain splits either edge, dipoles and slopes take its mean, while the series takes the highest valence state and the lowest conduction one. Under biaxial strain the crystal is a film on the named plane with a free face, and under uniaxial stress a bar along the named direction with free sides, both by linear elasticity. Slopes are for the printed orientation under each equivalent plane or direction. The series takes at each sign the one that lowers the energy most, as if the defect could turn. Each charge is oriented and turned by itself, so the difference of two charges' printed slopes needn't be a level's. The values hold only for the printed form and its copies under the host's symmetry. Any form on an unlike site or along an unlike bond wasn't strained, though it can lie close in energy and have slopes of the other sign.", "notes": ["In this host relaxation volumes, and the slopes that follow from them, can depend on the supercell's size. In r²SCAN a larger supercell changed 5 of 14 tested states' relaxation volumes in this host by 12 to 26%.", "A charged state's volume from the pressure series' energies is rough in this host. A level that involves a strongly relaxed state can depend on the cell. ", "By the search it can also take the charge +2 and +3, at which it wasn't strained.", "All the methods share a supercell and k-point that needn't have the host's symmetry. Where an unpaired electron has nearly equal orbitals to choose from, that can pick one or turn the dipole."], "host_crystal": {"space_group": "P3_221", "a_b_c_Å": {"HSE06": [4.982, 4.982, 5.467], "DD-r²SCAN": [4.904, 4.904, 5.392], "r²SCAN": [4.919, 4.919, 5.416]}, "volume_per_atom_Å3": {"HSE06": 13.06, "DD-r²SCAN": 12.48, "r²SCAN": 12.61}, "bulk_modulus_GPa": {"HSE06": 32, "DD-r²SCAN": 36, "r²SCAN": 38}, "elastic_constants_in_HSE06_GPa": {"C11": 87, "C12": -3, "C13": 7, "C14": 20, "C24": -20, "C33": 94, "C44": 55, "C56": 20, "C66": 45}, "band_gap_eV": {"HSE06": 7.7, "DD-r²SCAN": 10.63, "r²SCAN": 6.61}, "gap_under_pressure_meV_per_GPa": {"HSE06": 105.0, "DD-r²SCAN": 129.0, "r²SCAN": 93.1, "G₀W₀": 77.2}, "dipole_to_add_per_unit_charge_for_the_conduction_band_in_HSE06_eV": [3.5, 3.5, 3.0, 0.0, 0.0, 0.0]}, "states": [{"charge": 1, "net_spin_μB": 0, "structure_in_HSE06": {"point_group_within_0.1_Å": "1", "in_words": "One Al lies between the sites, with 2 O at 1.68 to 1.69 Å and 2 O at 1.89 to 1.98 Å. One S lies between the sites, with 1 O at 1.77 Å and 1 Si at 2.20 Å. A site of Si, which in the perfect crystal has 4 neighbours at a mean 1.61 Å, is empty, with 1 O at 1.27 Å and 2 O at 1.96 to 1.97 Å from its middle. A site of O, which in the perfect crystal has 2 neighbours at a mean 1.61 Å, is empty, with 1 Si at 1.51 Å from its middle. The host's other largest moves are O by 0.60 Å, O by 0.59 Å, O by 0.53 Å and O by 0.45 Å.", "nearest_atoms_Å": ["Al 1.01 0.74 -1.35", "S -0.31 -0.70 0.81", "O 1.06 0.39 0.51", "Si -2.23 0.15 1.45", "O 0.59 -0.78 -1.95", "O -0.16 1.93 -1.32", "O 2.55 1.04 -2.56", "O 3.62 -0.04 0.39"]}, "Bader_charges_and_volumes_in_HSE06": "Al +2.58 e and 3.8 Å³; S -0.14 e and 24.7 Å³; the perfect host's O -1.68 e and 18.2 Å³; the perfect host's Si +3.35 e and 2.7 Å³", "elastic_dipole_eV": {"HSE06": [-9.8, 5.2, 3.7, -3.6, 3.2, -5.6], "DD-r²SCAN": [-8.2, 4.9, 4.5, -4.8, 2.8, -5.5], "r²SCAN": [-6.4, 4.4, 5.0, -4.5, 2.8, -5.1]}, "relaxation_volume_Å3": {"HSE06": -3.1, "DD-r²SCAN": 0.4, "r²SCAN": 2.7}, "relaxation_volume_with_the_Fermi_level_at_the_conduction_band_Å3": {"HSE06": 13.8, "DD-r²SCAN": 21.0, "r²SCAN": 17.6}, "slopes_of_the_formation_energy": {"meV_per_%_of_biaxial_strain": {"(0 0 1)": {"HSE06": 52, "DD-r²SCAN": 41, "r²SCAN": 32}}, "meV_per_%_of_strain_under_uniaxial_stress": {"[1 0 0]": {"HSE06": 90, "DD-r²SCAN": 73, "r²SCAN": 61}, "[1 1 0]": {"HSE06": 54, "DD-r²SCAN": 54, "r²SCAN": 50}, "[0 1 0]": {"HSE06": -69, "DD-r²SCAN": -75, "r²SCAN": -71}}}}, {"charge": 0, "net_spin_μB": 1, "structure_in_HSE06": {"point_group_within_0.04_Å": "1", "in_words": "One S has 1 Si at 2.13 Å and 1 Al at 2.34 Å, and lies 0.61 Å from a site of O, which in the perfect crystal has 2 neighbours at a mean 1.61 Å. One Al has 3 O at 1.69 to 1.71 Å and 1 S at 2.34 Å, and lies 0.48 Å from a site of Si, which in the perfect crystal has 4 neighbours at a mean 1.61 Å. The host's other largest moves are O by 0.50 Å, O by 0.37 Å, O by 0.32 Å and O by 0.31 Å. The largest moments, in μB, are 0.79 on S.", "nearest_atoms_Å": ["S -0.28 -0.84 -0.79", "Al 0.21 0.87 0.73", "O -0.34 2.13 -0.25", "O 1.85 0.85 1.17", "O -0.85 0.17 1.87", "Si 1.38 -2.01 -1.43", "O 0.65 -3.25 -2.10", "O 1.55 -4.60 -4.12"]}, "Bader_charges_and_volumes_in_HSE06": "S -0.78 e and 28.5 Å³; Al +2.56 e and 3.7 Å³", "elastic_dipole_eV": {"HSE06": [5.0, 4.5, 4.2, 0.7, -0.3, -3.4], "DD-r²SCAN": [5.9, 5.1, 4.7, 1.2, -0.1, -3.8], "r²SCAN": [5.8, 5.1, 4.5, 1.1, 0.4, -3.4]}, "relaxation_volume_Å3": {"HSE06": 23.0, "DD-r²SCAN": 23.5, "r²SCAN": 21.8}, "slopes_of_the_formation_energy": {"meV_per_%_of_biaxial_strain": {"(0 0 1)": {"HSE06": -89, "DD-r²SCAN": -102, "r²SCAN": -99}}, "meV_per_%_of_strain_under_uniaxial_stress": {"[1 0 0]": {"HSE06": -43, "DD-r²SCAN": -43, "r²SCAN": -42}, "[1 1 0]": {"HSE06": -13, "DD-r²SCAN": -7, "r²SCAN": -5}, "[0 1 0]": {"HSE06": -72, "DD-r²SCAN": -81, "r²SCAN": -77}}}}, {"charge": -1, "net_spin_μB": 0, "structure_in_HSE06": {"point_group_within_0.1_Å": "1", "in_words": "One Al has 3 O at 1.72 to 1.73 Å and 1 S at 2.22 Å, and lies 0.27 Å from a site of Si, which in the perfect crystal has 4 neighbours at a mean 1.61 Å. One S has 1 Si at 2.03 Å and 1 Al at 2.22 Å, and lies 0.66 Å from a site of O, which in the perfect crystal has 2 neighbours at a mean 1.61 Å. The host's other largest moves are O by 0.59 Å, O by 0.44 Å, O by 0.43 Å and O by 0.35 Å.", "nearest_atoms_Å": ["Al 0.53 0.62 -0.79", "S -0.58 -0.57 0.73", "O -0.25 2.07 -1.27", "O 2.06 0.86 -0.05", "O 0.64 -0.48 -2.12", "Si -2.34 0.30 1.24", "O -3.21 -0.88 1.93", "O -4.73 -0.90 4.02"]}, "Bader_charges_and_volumes_in_HSE06": "Al +2.55 e and 3.6 Å³; S -1.49 e and 31.5 Å³", "elastic_dipole_eV": {"HSE06": [9.7, 3.3, 5.2, 2.0, -2.1, -2.1], "DD-r²SCAN": [10.7, 4.1, 6.0, 1.6, -2.2, -2.3], "r²SCAN": [10.6, 4.4, 6.2, 1.1, -2.0, -2.2]}, "relaxation_volume_Å3": {"HSE06": 30.9, "DD-r²SCAN": 31.3, "r²SCAN": 29.9}, "relaxation_volume_with_the_Fermi_level_at_the_conduction_band_Å3": {"HSE06": 14.0, "DD-r²SCAN": 10.6, "r²SCAN": 14.9}, "slopes_of_the_formation_energy": {"meV_per_%_of_biaxial_strain": {"(0 0 1)": {"HSE06": -123, "DD-r²SCAN": -139, "r²SCAN": -135}}, "meV_per_%_of_strain_under_uniaxial_stress": {"[1 0 0]": {"HSE06": -85, "DD-r²SCAN": -91, "r²SCAN": -89}, "[1 1 0]": {"HSE06": -34, "DD-r²SCAN": -28, "r²SCAN": -24}, "[0 1 0]": {"HSE06": -58, "DD-r²SCAN": -59, "r²SCAN": -57}}}}], "levels": [{"transition": "(+1/0)", "above_the_valence_band_eV": {"HSE06": 1.68, "DD-r²SCAN": 3.28, "r²SCAN": 0.81}, "growth_of_its_distance_from_the_valence_band_meV_per_GPa": {"HSE06": 163, "DD-r²SCAN": 144, "r²SCAN": 119}, "growth_of_its_distance_from_the_conduction_band_meV_per_GPa": {"HSE06": -58, "DD-r²SCAN": -15, "r²SCAN": -26}}, {"transition": "(0/-1)", "above_the_valence_band_eV": {"HSE06": 2.95, "DD-r²SCAN": 4.75, "r²SCAN": 2.2}, "growth_of_its_distance_from_the_valence_band_meV_per_GPa": {"HSE06": 49, "DD-r²SCAN": 49, "r²SCAN": 50}, "growth_of_its_distance_from_the_conduction_band_meV_per_GPa": {"HSE06": 56, "DD-r²SCAN": 80, "r²SCAN": 43}}], "agreement_of_the_methods": "Each of the defect's volumes and slopes has 3 methods. Of the 21 that aren't close to zero, they differ on the sign of 1 (the volume of the charge +1), and their range is a median 13% of the largest size. They agree on the order of the charges' volumes.", "series_in_HSE06": {"hydrostatic_pressure": {"volume_change_%": [-1.5, 0.0, 1.5], "pressure_GPa": [0.52, 0.0, -0.45], "band_gap_eV": [7.754, 7.702, 7.649], "charge_+1": {"change_in_formation_energy_meV": [-5, 0, 18], "the_same_at_the_conduction_band_meV": [47, 0, -35], "mean_distance_from_Al_to_its_2_nearest_O_Å": [1.681, 1.68, 1.68], "mean_distance_from_S_to_its_1_nearest_O_Å": [1.77, 1.773, 1.777]}, "charge_0": {"change_in_formation_energy_meV": [70, 0, -66], "mean_distance_from_S_to_its_1_nearest_Si_Å": [2.128, 2.132, 2.137], "mean_distance_from_Al_to_its_3_nearest_O_Å": [1.698, 1.698, 1.698]}, "charge_-1": {"change_in_formation_energy_meV": [94, 0, -92], "mean_distance_from_Al_to_its_3_nearest_O_Å": [1.722, 1.722, 1.722], "mean_distance_from_S_to_its_1_nearest_Si_Å": [2.03, 2.033, 2.035]}, "(+1/0)_above_the_valence_band_eV": [1.759, 1.685, 1.6], "(0/-1)_above_the_valence_band_eV": [2.977, 2.953, 2.927]}, "biaxial_strain_on_(0 0 1)": {"strain_%": [-2.0, -1.0, 0.0, 1.0, 2.0], "stress_GPa": [-1.82, -0.88, 0.0, 0.78, 1.53], "volume_change_per_unit_strain": 1.85, "band_gap_eV": [7.834, 7.768, 7.702, 7.633, 7.55], "rise_of_the_valence_top_beyond_its_mean_slope_meV": [-1, -1, 0, 4, 21], "charge_+1": {"change_in_formation_energy_meV": [-86, -47, 0, 64, 167], "the_same_at_the_conduction_band_meV": [46, 19, 0, -6, 15], "mean_distance_from_Al_to_its_2_nearest_O_Å": [1.679, 1.68, 1.68, 1.681, 1.68], "mean_distance_from_S_to_its_1_nearest_O_Å": [1.762, 1.767, 1.773, 1.78, 1.79]}, "charge_0": {"change_in_formation_energy_meV": [186, 91, 0, -86, -164], "mean_distance_from_S_to_its_1_nearest_Si_Å": [2.121, 2.127, 2.132, 2.139, 2.145], "mean_distance_from_Al_to_its_3_nearest_O_Å": [1.697, 1.697, 1.698, 1.698, 1.699]}, "charge_-1": {"change_in_formation_energy_meV": [254, 125, 0, -123, -252], "mean_distance_from_Al_to_its_3_nearest_O_Å": [1.72, 1.721, 1.722, 1.723, 1.724], "mean_distance_from_S_to_its_1_nearest_Si_Å": [2.025, 2.029, 2.033, 2.036, 2.039]}, "(+1/0)_above_the_valence_band_eV": [1.957, 1.822, 1.685, 1.535, 1.354], "(0/-1)_above_the_valence_band_eV": [3.021, 2.987, 2.953, 2.916, 2.865]}, "uniaxial_stress_along_[1 0 0]_unless_another_is_named": {"strain_%": [-1.0, 0.0, 1.0], "stress_GPa": [-0.8, 0.0, 0.8], "volume_change_per_unit_strain": 0.89, "band_gap_eV": [7.733, 7.702, 7.657], "rise_of_the_valence_top_beyond_its_mean_slope_meV": [0, 0, 13], "charge_+1": {"direction": ["[1 0 0]", null, "[0 1 0]"], "change_in_formation_energy_meV": [-81, 0, -58], "the_same_at_the_conduction_band_meV": [-50, 0, -103], "mean_distance_from_Al_to_its_2_nearest_O_Å": [1.68, 1.68, 1.681], "mean_distance_from_S_to_its_1_nearest_O_Å": [1.766, 1.773, 1.774]}, "charge_0": {"direction": ["[1 1 0]", null, "[0 1 0]"], "change_in_formation_energy_meV": [13, 0, -72], "mean_distance_from_S_to_its_1_nearest_Si_Å": [2.13, 2.132, 2.137], "mean_distance_from_Al_to_its_3_nearest_O_Å": [1.699, 1.698, 1.699]}, "charge_-1": {"direction": ["[1 1 0]", null, "[1 0 0]"], "change_in_formation_energy_meV": [34, 0, -98], "mean_distance_from_Al_to_its_3_nearest_O_Å": [1.723, 1.722, 1.723], "mean_distance_from_S_to_its_1_nearest_Si_Å": [2.031, 2.033, 2.036]}, "(+1/0)_above_the_valence_band_eV": [1.778, 1.685, 1.67], "(0/-1)_above_the_valence_band_eV": [2.975, 2.953, 2.927]}}, "run_times": ["HSE06 relaxation and search for lower states of the perfect supercell, in the DFT code (144 atoms): 24 s on one H200.", "HSE06 relaxation and search for lower states, in the DFT code, 3 runs (144 atoms): 24 to 28 s each on one H100.", "HSE06 relaxations and searches for lower states under strain of the perfect supercell, in the DFT code, 2 runs (144 atoms): 36 to 37 s each on one H100.", "HSE06 relaxations and searches for lower states under strain of the perfect supercell, in the DFT code, 3 runs (144 atoms): 38 to 68 s each on one H200.", "HSE06 relaxations and searches for lower states under strain, in the DFT code, 3 runs (144 atoms): 138 to 154 s each on one H100.", "DD-r²SCAN relaxation and search for lower states of the perfect supercell, in the DFT code (144 atoms): 47 s on one H200.", "DD-r²SCAN relaxation and search for lower states, in the DFT code, 3 runs (144 atoms): 41 to 44 s each on one H100.", "r²SCAN relaxation and search for lower states of the perfect supercell, in the DFT code (144 atoms): 97 s on 8 vCPUs (AMD EPYC).", "r²SCAN relaxation and search for lower states, in the DFT code, 3 runs (144 atoms): 120 to 246 s each on 8 vCPUs (AMD EPYC 9755)."]}